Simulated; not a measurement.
{"material": "Pbam Pb₃O₄(110) on Cmcm BaZnOS(110)", "family": "junctions of semiconductors and insulators", "design": {"substrate": "BaZnOS", "film": "Pb3O4", "fit": 1}, "method": "One abrupt interface between two stoichiometric slabs in vacuum, at 0 K, with the film strained to the substrate. Indices are on the axes of each space group's standard setting. Each crystal was relaxed beforehand in r²SCAN+rVV10 in VASP. The learned potential PET-MAD ranked its faces and endings, and with D3 chose the arrangement, and but for magnetic metals and some other magnets set the film's thinning and inner displacements and each slab's far face, which DFT holds as they are. r²SCAN+rVV10 in our DFT code (PAW, 480 eV, dipole correction) relaxed up to 6 Å on each side of the interface, and the same atoms of each slab alone, for up to three pairs of endings. The values are those of the pair with the highest work of separation less the cost of its two cuts, which is the potential's less what the bare slabs gain in DFT. Band edges are those of the unstrained bulk crystals in HSE06, plus any spin–orbit shift from r²SCAN in VASP, lined up by the atoms' potentials in each slab's middle, and followed to the interface along any field there.", "check_against_measurements": {"summary": "The valence offsets were compared with published measurements on 103 pairs, whatever face was measured, and the conduction offsets on 40, many of them derived from measured gaps. They were 0.91 and 0.93 eV off (root mean square). Half of the valence offsets were within 0.38 eV, but 19 missed by over 1 eV, and the worst by 3.9 eV. Sorted afterwards, those with a face that is said to be made neutral by a partly filled plane, or with a warning of a field, did no better than predicting no change, and those with a gap of over 6 eV were about 1.2 eV off. The work and the dipole are unchecked. About a fifth of the library was added after this comparison: most of its magnets, ordered alloys and semimetals, every crystal of over 24 atoms, and those with Pr, Nd or a noble gas.", "properties": {"valence offset": {"bar": "missed, with a mean error in a change of 0.92 eV, against a bar of 0.35 and 1.76 for predicting no change", "least_change_taken_as_resolved": "0.95 eV"}, "conduction offset": {"bar": "missed, with a mean error in a change of 0.70 eV, against a bar of 0.35 and 1.42 for predicting no change", "least_change_taken_as_resolved": "0.95 eV"}}}, "known_limit": "Our DFT code often warns that a k-mesh, which is shifted off Γ, lacks the crystal's symmetry. For 107 bulk crystals with that warning, the HSE06 gaps were within 0.1 eV of VASP's. Its effect on the slabs is untested.", "warnings": ["Nothing tests how far the two crystals would react in time, or whether this interface could be grown. Other faces, endings or oxygen contents can give very different values."], "caution": "Some of these results are doubtful; see the notes after them.", "substrate": {"formula": "BaZnOS", "space_group": "Cmcm", "lattice_lengths_A": [3.932, 12.838, 6.094], "face": "(110)", "cells_in_the_ending": 1, "outer_planes_before_relaxing": "Zn, O₂ at 0.4 Å, Zn at 0.7 Å, S at 1.5 Å", "on_the_relaxed_bare_face": "each element's outermost atom lies at a depth of 0.0 Å for Zn, 0.4 Å for O, 1.1 Å for S and 1.5 Å for Ba", "hse06_gap_eV": 3.38, "r2scan_rvv10_gap_without_spin_orbit_coupling_eV": 2.62, "spin_orbit_coupling_included": true, "bare_ionisation_energy_eV": 5.3, "bare_electron_affinity_eV": 1.92}, "film": {"formula": "Pb3O4", "space_group": "Pbam", "lattice_lengths_A": [6.808, 9.883, 3.439], "face": "(110)", "cells_in_the_ending": 1, "outer_planes_before_relaxing": "Pb₂O, O at 0.5 Å, O₂ at 1.6 Å, Pb₂O at 2.0 Å", "on_the_relaxed_bare_face": "each element's outermost atom lies at a depth of 0.0 Å for O and 0.2 Å for Pb", "note": "The lattice lengths are the unstrained crystal's, and the bare levels the strained film's.", "hse06_gap_eV": 1.74, "r2scan_rvv10_gap_without_spin_orbit_coupling_eV": 1.23, "spin_orbit_coupling_included": true, "bare_ionisation_energy_eV": 5.61, "bare_electron_affinity_eV": 3.86}, "fit": "2 cells of Pb₃O₄(110) on 2 of BaZnOS(110), with [001] along [1-10], in 81.8 Å² and 192 atoms; the film is strained by +1.6% and −2.4% in the plane and +0.5% along its normal", "values": {"valence_offset_eV": -0.42, "conduction_offset_eV": -2.06, "work_of_separation_J_per_m2": 0.74, "shortest_distance_across_A": 1.97, "interface_dipole_eV": -0.11, "alignment": "staggered (type II), with the lower conduction edge in Pb₃O₄ and the higher valence edge in BaZnOS"}, "standard_errors": {}, "definitions": {"valence_offset_eV": "The film's valence edge less the substrate's.", "conduction_offset_eV": "The film's conduction edge less the substrate's.", "work_of_separation_J_per_m2": "The energy to part the interface into two relaxed slabs, with the film still strained.", "shortest_distance_across_A": "The shortest distance between an atom of the substrate and one of the film.", "interface_dipole_eV": "How far joining raises the film's levels against the substrate's, from where a common vacuum level puts them."}, "search": ["the learned potential PET-MAD, with D3's dispersion, relaxed 48 placings of 3 pairs of endings, and has a work of separation of 0.86 J/m² for this one", "BaZnOS ends, before relaxing and in one cell of its face, in Zn, O₂ at 0.4 Å, Zn at 0.7 Å, S at 1.5 Å", "Pb₃O₄ ends, before relaxing and in one cell of its face, in Pb₂O, O at 0.5 Å, O₂ at 1.6 Å, Pb₂O at 2.0 Å"], "other_endings": ["in the same DFT with BaZnOS ending in Ba, S at 0.3 Å, Zn at 1.1 Å, O₂ at 1.5 Å, which ranks 0.09 J/m² behind: valence offset −0.28 eV, conduction offset −1.91 eV, dipole +0.71 eV and work of separation 0.74 J/m², with a bare ionisation energy of 4.62 eV for BaZnOS and O–Ba nearest across (its joined cell's furthest atom, of Pb, moved 0.36 Å)", "in the same DFT with BaZnOS ending in S, Ba at 0.3 Å, Ba at 1.1 Å, S at 1.5 Å, which ranks 0.25 J/m² behind: valence offset −0.44 eV, conduction offset −2.07 eV, dipole +0.05 eV and work of separation 0.49 J/m², with a bare ionisation energy of 5.12 eV for BaZnOS and O–Ba nearest across (its joined cell's furthest atom, of Pb, moved 0.51 Å)"], "bonding": "shortest distance across 1.97 Å (O–Zn, the film's atom first); contacts within 1.17 times their covalent radii and 0.7 Å of both atoms' shortest: O–Zn 3.7 per nm² at 1.97–2.07 Å, Pb–S 1.2 per nm² at 2.72 Å, Pb–Zn 1.2 per nm² at 2.92 Å", "structure": {"cell_A": [[0.0, 6.713, 0.0], [-12.189, 0.0, 0.0], [0.0, 0.0, 53.76]], "symbols": "S Ba Ba S Zn O O Zn S Ba Ba S Zn O O Zn S Ba Ba S Zn O O Zn S Ba Ba S Zn O O Zn S Ba Ba S Zn O O Zn S Ba Ba S Zn O O Zn S Ba Ba S Zn O O Zn S Ba Ba S Zn O O Zn S Ba Ba S Zn O O Zn S Ba Ba S Zn O O Zn O Pb Pb O O O Pb Pb O O O Pb Pb O O Pb Pb O O O Pb Pb O O O Pb Pb O O Pb Pb O O O Pb Pb O O O Pb Pb O O Pb Pb O O O Pb Pb O O O Pb Pb O O Pb Pb O O O Pb Pb O O O Pb Pb O O Pb Pb O O O Pb Pb O O O Pb Pb O O Pb Pb O O O Pb Pb O O O Pb Pb O O Pb Pb O O O Pb Pb O O O Pb Pb O", "substrate_atoms": 80, "positions_from_the_learned_potential_A": [[-4.57, 3.46, 6.66], [-1.52, 2.95, 7.25], [-4.57, 0.07, 7.91], [-1.53, 6.02, 8.0], [-4.57, 3.24, 8.93], [-3.03, 2.08, 9.41], [-6.12, 2.08, 9.41], [-1.52, 0.82, 9.73], [-4.57, 5.02, 10.48], [-1.52, 3.99, 10.86], [-4.57, 1.37, 11.64], [-1.53, 0.29, 11.99], [-4.57, 4.47, 12.75], [-3.05, 3.26, 13.12], [-6.09, 3.26, 13.12], [-1.52, 2.05, 13.49], [-4.57, 6.21, 14.27], [-1.52, 5.15, 14.6], [-4.57, 2.52, 15.4], [-1.52, 1.46, 15.73], [-4.57, 5.62, 16.51], [-3.05, 4.41, 16.88], [-6.09, 4.41, 16.88], [-1.52, 3.2, 17.25], [-4.57, 0.65, 18.03], [-1.52, 6.3, 18.36], [-4.57, 3.67, 19.16], [-1.52, 2.61, 19.49], [-4.58, 0.03, 20.3], [-3.06, 5.51, 20.63], [-6.08, 5.53, 20.6], [-1.51, 4.32, 21.06], [-4.58, 1.84, 21.74], [-1.57, 0.7, 22.12], [-4.59, 4.75, 22.96], [-1.6, 3.65, 23.28], [-4.57, 1.02, 23.85], [-3.13, 6.59, 24.18], [-6.12, 0.02, 24.22], [-1.53, 6.16, 25.14], [-10.67, 3.46, 6.66], [-7.62, 2.95, 7.25], [-10.67, 0.07, 7.91], [-7.62, 6.02, 8.0], [-10.67, 3.24, 8.93], [-9.13, 2.08, 9.41], [-0.02, 2.08, 9.41], [-7.62, 0.82, 9.73], [-10.66, 5.02, 10.48], [-7.62, 3.99, 10.86], [-10.67, 1.37, 11.64], [-7.62, 0.29, 11.99], [-10.67, 4.47, 12.75], [-9.14, 3.26, 13.12], [0.0, 3.26, 13.12], [-7.62, 2.05, 13.49], [-10.67, 6.21, 14.27], [-7.62, 5.15, 14.6], [-10.67, 2.52, 15.4], [-7.62, 1.46, 15.73], [-10.67, 5.62, 16.51], [-9.14, 4.41, 16.88], [0.0, 4.41, 16.88], [-7.62, 3.2, 17.25], [-10.67, 0.65, 18.03], [-7.62, 6.3, 18.36], [-10.67, 3.67, 19.16], [-7.62, 2.61, 19.49], [-10.67, 0.04, 20.29], [-9.16, 5.54, 20.59], [-0.0, 5.52, 20.58], [-7.62, 4.4, 21.12], [-10.7, 1.86, 21.7], [-7.63, 0.87, 22.21], [-10.66, 4.77, 22.87], [-7.61, 3.84, 23.38], [-10.7, 0.99, 23.79], [-9.21, 6.64, 24.03], [-0.01, 6.59, 24.0], [-7.72, 5.76, 24.84], [-3.16, 4.34, 47.1], [-10.82, 6.02, 46.92], [-4.67, 6.02, 46.88], [-8.41, 6.01, 46.6], [-0.7, 6.02, 45.63], [-10.45, 4.34, 45.45], [-2.1, 4.34, 45.26], [-8.21, 4.34, 45.25], [-6.03, 4.33, 44.99], [-3.5, 6.01, 44.82], [-8.09, 6.01, 43.79], [-11.73, 6.02, 43.44], [-5.66, 6.01, 43.43], [-1.14, 4.34, 43.31], [-7.06, 4.35, 41.51], [-2.53, 6.03, 41.37], [-8.65, 6.02, 41.33], [-0.07, 6.03, 41.01], [-4.68, 6.04, 40.0], [-2.13, 4.34, 39.82], [-6.06, 4.35, 39.58], [-12.15, 4.35, 39.58], [-9.99, 4.35, 39.34], [-7.43, 6.02, 39.17], [-12.05, 6.03, 38.15], [-3.46, 6.04, 37.84], [-9.58, 6.02, 37.79], [-5.05, 4.35, 37.65], [-10.99, 4.35, 35.88], [-6.46, 6.03, 35.73], [-0.38, 6.02, 35.69], [-3.99, 6.03, 35.38], [-8.6, 6.04, 34.37], [-6.05, 4.34, 34.19], [-9.98, 4.35, 33.95], [-3.88, 4.35, 33.95], [-1.72, 4.35, 33.7], [-11.36, 6.02, 33.53], [-3.78, 6.03, 32.51], [-7.38, 6.04, 32.2], [-1.31, 6.02, 32.16], [-8.97, 4.35, 32.02], [-2.78, 4.39, 30.28], [-10.2, 5.99, 30.31], [-4.33, 6.09, 30.18], [-7.9, 5.99, 29.67], [-0.36, 6.08, 28.73], [-10.0, 4.41, 28.49], [-1.77, 4.4, 28.35], [-7.8, 4.24, 28.26], [-5.63, 4.2, 28.11], [-3.13, 6.08, 27.98], [-7.86, 5.86, 26.8], [-10.99, 6.01, 26.98], [-4.93, 5.87, 26.59], [-1.12, 4.58, 26.3], [-3.16, 0.98, 47.1], [-10.82, 2.66, 46.92], [-4.67, 2.66, 46.88], [-8.41, 2.66, 46.6], [-0.7, 2.66, 45.63], [-10.45, 0.98, 45.45], [-2.1, 0.98, 45.26], [-8.21, 0.98, 45.25], [-6.03, 0.98, 44.99], [-3.5, 2.66, 44.82], [-8.09, 2.66, 43.79], [-11.73, 2.66, 43.44], [-5.66, 2.65, 43.43], [-1.14, 0.98, 43.31], [-7.06, 0.99, 41.51], [-2.53, 2.67, 41.37], [-8.65, 2.66, 41.33], [-0.07, 2.67, 41.01], [-4.68, 2.68, 40.0], [-2.13, 0.98, 39.82], [-6.06, 0.99, 39.58], [-12.15, 0.99, 39.58], [-9.99, 1.0, 39.34], [-7.43, 2.66, 39.17], [-12.05, 2.67, 38.15], [-3.46, 2.68, 37.84], [-9.58, 2.66, 37.79], [-5.05, 0.99, 37.65], [-10.99, 0.99, 35.88], [-6.46, 2.67, 35.73], [-0.38, 2.66, 35.69], [-3.99, 2.67, 35.38], [-8.6, 2.68, 34.37], [-6.05, 0.98, 34.19], [-9.98, 0.99, 33.95], [-3.88, 0.99, 33.95], [-1.72, 1.0, 33.7], [-11.36, 2.66, 33.53], [-3.78, 2.67, 32.51], [-7.38, 2.68, 32.2], [-1.31, 2.66, 32.16], [-8.97, 0.99, 32.02], [-2.73, 1.02, 30.28], [-10.54, 2.62, 29.81], [-4.36, 2.72, 30.09], [-7.99, 2.57, 29.65], [-0.42, 2.75, 28.65], [-10.0, 0.85, 28.43], [-1.76, 1.07, 28.35], [-7.81, 0.92, 28.18], [-5.62, 0.86, 27.91], [-3.21, 2.72, 27.96], [-7.59, 2.59, 26.83], [-0.15, 2.79, 25.46], [-5.24, 2.59, 26.54], [-1.14, 1.05, 26.32]], "relaxed_positions_A": [[-4.57, 3.46, 6.66], [-1.52, 2.95, 7.25], [-4.57, 0.07, 7.91], [-1.53, 6.02, 8.0], [-4.57, 3.24, 8.93], [-3.03, 2.08, 9.41], [-6.12, 2.08, 9.41], [-1.52, 0.82, 9.73], [-4.57, 5.02, 10.48], [-1.52, 3.99, 10.86], [-4.57, 1.37, 11.64], [-1.53, 0.29, 11.99], [-4.57, 4.47, 12.75], [-3.05, 3.26, 13.12], [-6.09, 3.26, 13.12], [-1.52, 2.05, 13.49], [-4.57, 6.21, 14.27], [-1.52, 5.15, 14.6], [-4.57, 2.52, 15.4], [-1.52, 1.46, 15.73], [-4.57, 5.62, 16.51], [-3.05, 4.41, 16.88], [-6.09, 4.41, 16.88], [-1.52, 3.2, 17.25], [-4.57, 0.65, 18.03], [-1.52, 6.3, 18.36], [-4.57, 3.67, 19.16], [-1.52, 2.61, 19.49], [-4.57, 0.02, 20.27], [-3.06, 5.51, 20.69], [-6.07, 5.54, 20.66], [-1.51, 4.31, 21.05], [-4.58, 1.84, 21.75], [-1.56, 0.7, 22.1], [-4.58, 4.76, 22.91], [-1.61, 3.64, 23.32], [-4.57, 1.03, 23.85], [-3.16, 6.58, 24.27], [-6.11, 0.05, 24.32], [-1.53, 6.14, 25.13], [-10.67, 3.46, 6.66], [-7.62, 2.95, 7.25], [-10.67, 0.07, 7.91], [-7.62, 6.02, 8.0], [-10.67, 3.24, 8.93], [-9.13, 2.08, 9.41], [-0.02, 2.08, 9.41], [-7.62, 0.82, 9.73], [-10.66, 5.02, 10.48], [-7.62, 3.99, 10.86], [-10.67, 1.37, 11.64], [-7.62, 0.29, 11.99], [-10.67, 4.47, 12.75], [-9.14, 3.26, 13.12], [0.0, 3.26, 13.12], [-7.62, 2.05, 13.49], [-10.67, 6.21, 14.27], [-7.62, 5.15, 14.6], [-10.67, 2.52, 15.4], [-7.62, 1.46, 15.73], [-10.67, 5.62, 16.51], [-9.14, 4.41, 16.88], [0.0, 4.41, 16.88], [-7.62, 3.2, 17.25], [-10.67, 0.65, 18.03], [-7.62, 6.3, 18.36], [-10.67, 3.67, 19.16], [-7.62, 2.61, 19.49], [-10.67, 0.03, 20.26], [-9.16, 5.54, 20.65], [0.0, 5.52, 20.64], [-7.61, 4.39, 21.1], [-10.69, 1.86, 21.7], [-7.63, 0.86, 22.19], [-10.64, 4.76, 22.84], [-7.59, 3.82, 23.4], [-10.69, 0.99, 23.78], [-9.22, 6.64, 24.06], [0.0, 6.58, 24.02], [-7.72, 5.74, 24.81], [-3.19, 4.33, 47.04], [-10.85, 6.01, 46.87], [-4.69, 6.01, 46.83], [-8.43, 6.0, 46.55], [-0.72, 6.01, 45.58], [-10.47, 4.33, 45.4], [-2.12, 4.33, 45.21], [-8.23, 4.33, 45.2], [-6.05, 4.32, 44.94], [-3.53, 6.0, 44.77], [-8.12, 6.0, 43.73], [-11.75, 6.01, 43.39], [-5.68, 6.0, 43.38], [-1.16, 4.33, 43.26], [-7.09, 4.34, 41.46], [-2.56, 6.02, 41.32], [-8.68, 6.01, 41.28], [-0.1, 6.02, 40.96], [-4.7, 6.03, 39.95], [-2.15, 4.33, 39.77], [-6.08, 4.34, 39.53], [-12.18, 4.34, 39.53], [-10.01, 4.34, 39.29], [-7.46, 6.01, 39.11], [-12.07, 6.02, 38.1], [-3.49, 6.03, 37.79], [-9.6, 6.01, 37.74], [-5.08, 4.34, 37.6], [-11.01, 4.34, 35.83], [-6.48, 6.02, 35.68], [-0.41, 6.01, 35.64], [-4.02, 6.02, 35.33], [-8.63, 6.03, 34.32], [-6.08, 4.33, 34.14], [-10.01, 4.34, 33.9], [-3.91, 4.34, 33.9], [-1.75, 4.34, 33.65], [-11.38, 6.01, 33.48], [-3.81, 6.02, 32.46], [-7.41, 6.03, 32.15], [-1.34, 6.01, 32.11], [-9.0, 4.34, 31.97], [-2.8, 4.39, 30.24], [-10.25, 5.98, 30.2], [-4.34, 6.09, 30.07], [-7.91, 5.99, 29.64], [-0.35, 6.08, 28.74], [-10.0, 4.39, 28.47], [-1.76, 4.4, 28.33], [-7.82, 4.23, 28.24], [-5.66, 4.18, 28.08], [-3.13, 6.09, 27.96], [-7.85, 5.85, 26.78], [-11.05, 6.06, 26.88], [-4.93, 5.87, 26.5], [-1.05, 4.59, 26.31], [-3.19, 0.97, 47.04], [-10.85, 2.65, 46.87], [-4.69, 2.65, 46.83], [-8.43, 2.65, 46.55], [-0.72, 2.65, 45.58], [-10.47, 0.97, 45.4], [-2.12, 0.97, 45.21], [-8.23, 0.97, 45.2], [-6.05, 0.97, 44.94], [-3.53, 2.65, 44.77], [-8.12, 2.65, 43.73], [-11.75, 2.65, 43.39], [-5.68, 2.64, 43.38], [-1.16, 0.97, 43.26], [-7.09, 0.98, 41.46], [-2.56, 2.66, 41.32], [-8.68, 2.65, 41.28], [-0.1, 2.66, 40.96], [-4.7, 2.67, 39.95], [-2.15, 0.97, 39.77], [-6.08, 0.98, 39.53], [-12.18, 0.98, 39.53], [-10.01, 0.99, 39.29], [-7.46, 2.65, 39.11], [-12.07, 2.66, 38.1], [-3.49, 2.67, 37.79], [-9.6, 2.65, 37.74], [-5.08, 0.98, 37.6], [-11.01, 0.98, 35.83], [-6.48, 2.66, 35.68], [-0.41, 2.65, 35.64], [-4.02, 2.66, 35.33], [-8.63, 2.67, 34.32], [-6.08, 0.97, 34.14], [-10.01, 0.98, 33.9], [-3.91, 0.98, 33.9], [-1.75, 0.99, 33.65], [-11.38, 2.65, 33.48], [-3.81, 2.66, 32.46], [-7.41, 2.67, 32.15], [-1.34, 2.65, 32.11], [-9.0, 0.98, 31.97], [-2.74, 1.02, 30.25], [-10.51, 2.61, 29.8], [-4.37, 2.71, 29.98], [-7.99, 2.55, 29.63], [-0.43, 2.75, 28.71], [-10.0, 0.85, 28.4], [-1.74, 1.07, 28.33], [-7.82, 0.89, 28.14], [-5.63, 0.86, 27.84], [-3.18, 2.72, 27.91], [-7.66, 2.57, 26.8], [-0.11, 2.78, 25.41], [-5.35, 2.6, 26.47], [-1.0, 1.0, 26.36]], "largest_force_eV_per_A": 0.033}, "notes_on_the_results": {"warnings": ["The joined cell has rearranged, moving an atom of Pb in Pb₃O₄ by 1.5 Å, and another search could end elsewhere.", "The crystals have begun to react or mix, and the values include that. These atoms have lost at least half of their shortest bonds to their own crystal, and are bonded to the other: 1 S of BaZnOS (from Zn to Pb)."]}, "run_times": ["structure search with the learned potential PET-MAD and D3 (192 atoms): 447 s on 16 vCPUs (Intel Xeon).", "r²SCAN+rVV10 potentials and edges of a bulk crystal in our DFT code, 2 runs (8 to 14 atoms): 7 to 8 s each on 16 vCPUs (AMD EPYC, Intel Xeon).", "HSE06 band edges of a bulk crystal in our DFT code, 2 runs (8 to 14 atoms): 10 to 11 s each on 16 vCPUs (AMD EPYC, Intel Xeon).", "r²SCAN+rVV10 relaxation of a slab in our DFT code, 7 runs (80 to 192 atoms): 59 to 1,583 s each on 16 vCPUs (Intel Xeon).", "r²SCAN+rVV10 single point of a slab in our DFT code, 7 runs (80 to 192 atoms): 36 to 527 s each on 16 vCPUs (AMD EPYC, Intel Xeon)."]}